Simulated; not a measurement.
{"formula": "Ag5InF8", "space_group": "I-4", "property": "Bader charges", "method": {"name": "r²SCAN, with Bader's analysis of the density", "program": "our DFT code", "known_error": "In our tests on over 100 crystals, our DFT code's and VASP's mean charges of an element differed by 0.01 e in the median, and by about 0.3 e at most, in perchlorates, where our DFT code's match a calculation with all the electrons."}, "notes": ["A Bader charge is not an oxidation state: in a salt it's usually smaller, and in an alloy it also counts how the atoms share the space.", "Our own script averages the atoms' charges, and gives any maximum of the density on a bond between two like atoms of a non-metal or metalloid to those atoms.", "The remaining notes are on the crystal's structure and ground state.", "r²SCAN puts Cu's and Ag's filled d levels too high, so such a compound's gap is typically 1 to 2 eV too narrow, and can close."], "caution": "The crystal's structure or ground state is in some doubt; see the notes after the results.", "values": {"mean_charges_e": {"Ag": 0.76, "In": 2.2, "F": -0.75}, "mean_basin_volumes_Å3": {"Ag": 16.7, "In": 10.4, "F": 11.3}}, "structure": {"cell": {"a": 7.119, "c": 7.281}, "sites": [["Ag", "2a", 0, 0, 0], ["Ag", "8g", 0.0956, 0.2536, 0.6638], ["In", "2c", 0, 0.5, 0.25], ["F", "8g", 0.0533, 0.3268, 0.995], ["F", "8g", 0.0703, 0.2185, 0.3309]], "relaxed_in": "r²SCAN", "starting_structure": "a guess, made by putting other elements into another crystal's structure, and relaxing or resizing it with learned potentials"}, "ground_state": {"method": "r²SCAN", "program": "our DFT code", "energy_above_hull_meV_per_atom": 14, "magnetic_order": "none"}, "notes_on_the_results": {"notes": ["The remaining notes are on the crystal's structure and ground state.", "Learned potentials relaxed some other structures of this formula and put them higher, and DFT didn't calculate them, so one may still be lower."]}, "run_times": {"this_property": ["Our DFT code, r²SCAN single point with Bader charges (14 atoms, 6×6×6 k-mesh): 25 s on 4 vCPUs (AMD EPYC)."]}}